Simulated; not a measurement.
{"formula": "CeTeS", "space_group": "Pnma", "property": "magnetic ordering temperature, exchange couplings and magnons", "method": {"name": "r²SCAN linear response, with a classical Monte Carlo", "program": "The DFT code and UppASD 6.0.2"}, "notes": ["The spins are turned slightly, with all the electrons free to relax, and the energy is mapped on E = −Σ J e·e over pairs of unit vectors, so a positive J favours parallel spins.", "The response is on a k-mesh of 396 points, with 132 empty bands and a smearing of 0.1 eV.", "The Curie–Weiss temperature is much rougher than an ordering temperature, and can have the wrong sign where couplings compete.", "The remaining notes are on the crystal's structure and ground state.", "r²SCAN leaves the 4f electron of trivalent Ce at the Fermi level, which can make an insulator a metal. A partly filled 4f shell has several states in r²SCAN, and a calculation can end in one that is up to 0.1 eV per atom above the lowest."], "caution": "Some of these results are doubtful; see the notes after them.", "values": {"neel_temperature_K": null}, "structure": {"cell": {"a": 7.765, "b": 4.364, "c": 8.854}, "sites": [["Ce", "4c", 0.2087, 0.25, 0.1222], ["Te", "4c", 0.4758, 0.25, 0.8392], ["S", "4c", 0.3532, 0.25, 0.4307]], "relaxed_in": "r²SCAN+rVV10", "starting_structure": "a guess, made by putting other elements into another crystal's structure, and relaxing or resizing it with learned potentials"}, "ground_state": {"method": "r²SCAN+rVV10", "program": "dft", "energy_above_hull_meV_per_atom": 85, "magnetic_order": "antiferromagnetic", "kind_of_order_is_decided_in_this_method": false}, "notes_on_the_results": {"notes": ["Because of the f moments of Ce, none of the figures below is given as a value.", "In this calculation it is a metal. Its spins are Ce 0.33 μB, within atomic spheres. Spin–orbit coupling is left out, and the functional describes the f moments of Ce badly, so what follows may be far from the truth.", "The chief couplings in meV, each with the first atom's number of such neighbours and how their spins lie: Ce–Ce +1.49 (2 at 4.36 Å, parallel), −0.91 (2 at 4.49 Å, opposed), −0.22 (4 at 6.26 Å, opposed), −0.13 (4 at 8.81 Å, opposed), −0.05 (4 at 8.91 Å, parallel), −0.07 (4 at 9.82 Å, opposed).", "All of one atom's couplings add up to: Ce +5.88 meV. In such a sum each counts as positive where it favours this order. The model fades them out between 7 and 14 Å, and each sum is of the faded ones, though the chief couplings are given whole. In the model, parallel spins lie 3.3 meV per spin above this order, with the structure held.", "In the model this order is stable against every small turn, so no spiral, canting or other order lies lower.", "In a classical Monte Carlo (UppASD) it orders at 14 K, against 23 K in mean field. Moments this small change their size as they turn, which the model leaves out, so the temperatures may be wrong by a factor of two or more. The Curie–Weiss temperature is −3.0 K.", "Magnons, by UppASD's linear spin-wave theory without anisotropy: their band is 54 meV wide, and long waves travel at 16 km/s in the fastest direction and 5.9 in the slowest. The higher magnons would be broadened by the electrons' spin flips. The model holds these small moments at a fixed size, so its magnons may be far off.", "The remaining notes are on the crystal's structure and ground state.", "The magnetic order is undecided, since the lowest states are too close to rank with confidence. Only some starts reach its moments, and DFT often gives such a metal moments that the real one lacks, so this one's may not be real.", "Spin–orbit coupling takes the ground state's density of states at the Fermi level from 0.39 to 0.94 per eV per atom. So large a change may come from a sharp peak, and is then unreliable."]}, "run_times": {"this_property": ["r²SCAN single point (12 atoms, 54 k-points, spin-polarised, light settings): 40 s on 4 vCPUs (Intel Xeon).", "r²SCAN single point with exchange couplings (12 atoms, 396 k-points, spin-polarised): 38 min on 32 vCPUs (Intel Xeon).", "UppASD, classical Heisenberg Monte Carlo temperature scan with the model's ground state and spin waves (2 spins and 76 couplings per cell, supercells of some thousands of spins): 51 s on 16 vCPUs (AMD EPYC).", "Together these used 20 vCPU-hours."]}}